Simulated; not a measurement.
{"reaction": "Rh(Me-amd)(CO)2 + PH3 → RhH(Me-amd)(PH2)(CO)2", "what": "Oxidative addition in the gas: the metal inserts into the P–H bond of PH3.", "abbreviations": {"Me-amd": "N,N'-dimethylacetamidinate, C4H9N2"}, "about": "One reaction of two uncharged molecules in the gas. The first is a precursor for atomic layer or chemical vapour deposition, a fragment of one or the product of its earlier exchanges, and the other a co-reactant, etchant, by-product or radical that it may meet. Such reactions run where doses overlap, and are only analogues of those on a surface. The reaction was listed by rule, so the same pair may react faster in another way, and its molecules may never have been made. Each is taken as a monomer, though some, such as BH3 and many of Al's, dimerise. Formulas show which atoms are joined, and no multiple bonds.", "method": {"program": "PySCF 2.15.1, in Gaussian basis sets with density fitting. Elements beyond Kr have scalar-relativistic core potentials, and lighter ones no relativity.", "search": "The learned potential OrbMol-v2 searched each molecule's shapes, conformers and spins. It sought the path from random guesses with the bonds half made, and by drawing the free molecules together, and followed each saddle down on both sides. Isomers of one complex are taken to interconvert freely.", "structures": "The lowest few forms of each molecule and the lowest path's saddles were relaxed in ωB97X-D3(BJ), in def2-TZVP with def2-SVP on C and H. So were that path's intermediates, and the reactants' complex and the deepest one where the potential binds them by over 34 kJ/mol, in one whole spin. That functional also gave the harmonic vibrations (by finite differences), the dipoles, the Mayer bond orders and the Hirshfeld charges, whose free atoms are spherical, spin-restricted Hartree–Fock ones.", "energies": "Single points on those structures in def2-TZVPD, with no counterpoise correction. ωB97M-V is the main method, and each molecule has the spin that is lowest in it. Open shells are unrestricted, and so is a singlet saddle, pair's complex or molecule with a partly filled d shell, where ωB97X-D3(BJ) finds that lower. Those states were tested for stability only in that functional, from which the others start. The d⁰ molecules of Cr, Ru and Os were tested too, unless a doubt says otherwise, but are taken as open shells only where all four functionals prefer that by 8 kJ/mol or more, since exact exchange favours it. Other singlet molecules are restricted and untested. r²SCAN has no exact exchange, and usually puts barriers too low. Spin–orbit coupling is left out, but for the levels of free O, OH and halogen atoms, which are from separate first-order PBE0 runs in our DFT code.", "thermal_terms": "Ideal gases at 1 bar, of rigid rotors with unscaled harmonic vibrations, each in one conformer. The entropy of modes under about 100 cm⁻¹ is damped by Grimme's formula. All the methods share these terms.", "rates": "Transition-state theory from the free reactants over each saddle, with Eckart's tunnelling. That is in series with their meeting, as hard spheres 5 Å across, and with the products' parting, by detailed balance with such a meeting (or for a single product, with its falling apart at kT/h). They're forward rates, in the limit of high pressure, with any complex in a steady state. An error of 10 kJ/mol changes one eightfold at 300 °C. The shared entropies' error can be tenfold too, and isn't in the spread."}, "known_errors": ["Against measurements on small molecules, ωB97M-V missed three of our five marks. Its reaction enthalpies are off by 7 kJ/mol on average (8%) in 27 cases with no transition metal, which passed, and by 20 (24%) in 14 with one, which missed. Its 16 rates of abstraction are off threefold on average, which passed. Its 12 other rates are off twentyfold, and their changes between like cases by 106%, which missed. The worst are its only two of transition metals: Ti(NMe2)4 with NH3 is ten million times too slow, for no known reason, and Fe(CO)4 with H2, which changes spin, 20,000 times too fast. Its 20 activation energies are off by 7 kJ/mol (42%), which missed. In that order CCSD(T), which lacks that Ti case, is off by 6%, 16%, elevenfold, eightfold and 21%. Four more cases have no calculated rate. Nearly all the rates are of silanes and germanes, and none is of Mo, W, Ru, Rh or Ir, nor of an exchange between centres, a silylation, an addition to an oxo or a transfer of O.", "In 47 random cases with a rate, most of them small, a separate search from other random starts gave one over ten times higher in 1 (2%), by 300,000 times, and over ten times lower in 2.", "DFT refines only the potential's lowest saddle for a stage, unless that fails. "], "molecules": {"Rh(Me-amd)(CO)2": {"spin": "singlet", "charges_e": ["Rh +0.22"], "dipole_D": 3.68, "symmetry_number": 1}, "PH3": {"spin": "singlet", "reacting_bonds": ["P–H 1.42 Å, order 0.98"], "charges_e": ["P +0.02"], "dipole_D": 0.72, "symmetry_number": 3}, "RhH(Me-amd)(PH2)(CO)2": {"spin": "singlet", "reacting_bonds": ["Rh–P 2.36 Å, order 0.92", "Rh–H 1.56 Å, order 0.86"], "charges_e": ["Rh +0.32"], "dipole_D": 2.7, "symmetry_number": 1}}, "the_parted_bond_in_the_product": "P–H 2.74 Å, order 0.04", "reaction_enthalpy_at_298_K_kJ_mol": {"ωB97M-V": 10.2, "PW6B95-D3(BJ)": 19.4, "PBE0-D3(BJ)": 7.9, "r²SCAN-D4": 0.5, "range": "18.9 kJ/mol, 199% of their mean size", "signs": "too near zero to tell"}, "of_which_zero_point_kJ_mol": 6.9, "reaction_entropy_at_298_K_J_mol_K": -149.3, "ωB97M-V_reaction_free_energy_at_1_bar_kJ_mol": {"100 °C": 66.4, "200 °C": 81.8, "300 °C": 97.0, "400 °C": 112.1}, "paths": [{"whole_spin": "singlet", "tries": 184, "path": "The lowest found. A lower one may exist.", "stages": [{"saddle_between": "the reactants' complex and the product, by descents in DFT", "imaginary_mode_cm-1": "133i", "enthalpy_over_the_free_reactants_at_298_K_kJ_mol": {"ωB97M-V": 64.1, "PW6B95-D3(BJ)": 65.8, "PBE0-D3(BJ)": 54.4, "r²SCAN-D4": 47.3, "range": "18.5 kJ/mol, 32% of their mean size", "signs": "agree"}, "of_which_zero_point_kJ_mol": 0.9, "entropy_at_298_K_J_mol_K": -146.4, "parting": ["P–H 1.60 Å, order 0.63"], "forming": ["Rh–P 2.50 Å, order 0.55", "Rh–H 1.72 Å, order 0.37"], "charge_on_the_first_reactants_atoms_e": 0.05, "structure_Å": "Rh 0.00 0.00 0.00; C -1.33 -1.30 2.60; H -1.58 -0.41 3.21; H -2.05 -2.10 2.85; H -0.33 -1.64 2.91; N -1.32 -1.03 1.19; C -2.42 -0.85 0.44; C -3.79 -1.21 0.94; H -4.08 -0.55 1.77; H -3.80 -2.25 1.31; H -4.55 -1.11 0.14; N -2.13 -0.32 -0.72; C -3.11 0.00 -1.73; H -3.76 -0.86 -1.98; H -3.77 0.84 -1.43; H -2.60 0.30 -2.65; C 1.02 0.92 -1.30; O 1.62 1.47 -2.10; C 0.22 1.37 1.31; O 0.36 2.14 2.14; P 0.58 -2.28 -0.84; H 1.95 -2.51 -1.16; H 0.57 -3.16 0.27; H 1.19 -1.23 0.18"}]}], "rates": {"°C": [100, 200, 300, 400], "log10_rate_constant_cm3_per_molecule_and_s": {"ωB97M-V": [-23.1, -21.1, -19.7, -18.8], "PW6B95-D3(BJ)": [-23.3, -21.3, -19.9, -18.9], "PBE0-D3(BJ)": [-21.7, -20.0, -18.9, -18.0], "r²SCAN-D4": [-20.7, -19.2, -18.2, -17.5], "range": [2.6, 2.1, 1.7, 1.4]}, "ωB97M-V_log10_chance_per_collision": [-13.7, -11.7, -10.4, -9.5], "ωB97M-V_limited_at_300_°C_by": "a saddle", "ωB97M-V_tunnelling_factor_at_the_highest_saddle": [1.0, 1.0, 1.0, 1.0]}, "doubts": ["A single product has to lose its energy in collisions, so at a reactor's low pressure the rate can be far lower, or the product may fall apart in another way."], "run_times": ["search over shapes, conformers and spins, with the learned potential OrbMol-v2, 3 runs (4 to 24 atoms): 14 to 251 s each on 4 vCPUs (AMD EPYC, Intel Xeon).", "ωB97X-D3(BJ) relaxations and vibrations, and single points in four functionals, in PySCF, 2 runs (20 to 24 atoms): 1,319 to 9,934 s each on 16 vCPUs (AMD EPYC, Intel Xeon).", "ωB97X-D3(BJ) relaxations and vibrations, and single points in four functionals, in PySCF (4 atoms): 21 s on 4 vCPUs (AMD EPYC).", "search for a reaction's path, with the learned potential OrbMol-v2, 2 runs (24 atoms): 906 to 987 s each on 16 vCPUs (AMD EPYC, Intel Xeon).", "ωB97X-D3(BJ) saddle search and vibrations, and single points in four functionals, in PySCF (24 atoms): 10,571 s on 16 vCPUs (Intel Xeon)."]}